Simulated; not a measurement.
{"formula": "Ba3Y2MoO9", "space_group": "C2/c", "property": "effective masses", "method": {"name": "r²SCAN without spin–orbit coupling or phonons, as the bare bands' conductivity masses, averaged over each edge's carriers at 300 K", "program": "The DFT code and BoltzTraP2 26.3.1", "known_error": "We have no test on bands as narrow as its holes', whose masses depend strongly on the functional, and whose real carriers often hop as small polarons, while in our tests the electrons' masses of 12 semiconductors were 8% off HSE06's."}, "notes": ["A carrier's mass is the harmonic mean over directions.", "The distance to the next band is the least at one k-point, among the states within 0.1 eV of the edge.", "Coordinates of k are in the reciprocal axes of the conventional cell.", "The remaining notes are on the crystal's structure and ground state.", "The gap in r²SCAN is typically 20 to 30% too narrow, by our tests."], "structure": {"cell": {"a": 10.475, "b": 5.981, "c": 14.75, "beta": 90.59}, "sites": [["Ba", "4e", 0, 0.0021, 0.25], ["Ba", "8f", 0.1657, 0.4988, 0.4132], ["Y", "8f", 0.1677, 0.4979, 0.6669], ["Mo", "4a", 0, 0, 0], ["O", "4e", 0, 0.4862, 0.25], ["O", "8f", 0.065, 0.2598, 0.5623], ["O", "8f", 0.0895, 0.1951, 0.0837], ["O", "8f", 0.1494, 0.0023, 0.4239], ["O", "8f", 0.23, 0.1955, 0.7338]], "relaxed_in": "r²SCAN", "starting_structure": "a guess, made by putting other elements into another crystal's structure, and relaxing or resizing it with learned potentials"}, "values": {"electron_mass_mₑ": 1.6, "electron_masses_by_direction_mₑ": {"at 7° from a": 1.0, "along b": 1.8, "at 7° from the normal to the ab plane": 3.4}, "electron_density_of_states_mass_mₑ": 3.5, "effective_density_of_conduction_states_at_300_K_per_cm3": 1.7e+20, "conduction_bottom_at": "zone-boundary point k = (0.5, 0.5, 0)", "distance_to_the_next_conduction_band_eV": 0.01, "hole_mass_mₑ": 5.4, "hole_masses_by_direction_mₑ": {"along b": 3.6, "normal to the bc plane": 4.6, "along c": 15}, "hole_density_of_states_mass_mₑ": 10, "effective_density_of_valence_states_at_300_K_per_cm3": 7.9e+20, "valence_top_at": "near k = (1, 0.07, 0)", "distance_to_the_next_valence_band_eV": 0.0}, "ground_state": {"method": "r²SCAN", "program": "dft", "energy_above_hull_meV_per_atom": 0, "magnetic_order": "none"}, "run_times": {"this_property": ["r²SCAN single point with band energies, 6 runs (30 atoms, 24 k-points): from 18 s (bands at 39 k-points) to 84 s (bands at 320 k-points) on 16 vCPUs (AMD EPYC), summing to 5.8 min.", "BoltzTraP2, band interpolation and Boltzmann transport (30 atoms, 16 bands, 562 irreducible k-points): 21 s on 4 vCPUs (AMD EPYC).", "Together these used 94 vCPU-minutes."]}}